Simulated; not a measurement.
{"formula": "Sr5H(PO4)3", "space_group": "P6_3/m", "property": "band gap", "method": {"name": "HSE06, without phonons or spin–orbit coupling, but for the values that name the coupling", "program": "dft", "known_error": "In our tests on crystals other than halides to which it gave 4 to 6 eV, HSE06 missed 14 measured band gaps by 0.4 eV on average, nearly always too narrow, and 28 edges of absorption by as much, either way."}, "structure": {"cell": {"a": 9.733, "c": 7.292}, "sites": [["Sr", "4f", "1/3", "2/3", 0.0001], ["Sr", "6h", 0.255, 0.0142, 0.25], ["H", "2a", 0, 0, 0.25], ["P", "6h", 0.0324, 0.6321, 0.25], ["O", "6h", 0.1197, 0.5361, 0.25], ["O", "6h", 0.4802, 0.3312, 0.25], ["O", "12i", 0.0849, 0.7396, 0.0787]], "relaxed_in": "r²SCAN", "starting_structure": "a guess, made by putting other elements into another crystal's structure, and relaxing or resizing it with learned potentials"}, "values": {"band_gap_eV": 5.73, "gap_type": "indirect", "valence_top_at": "K", "conduction_bottom_at": "Γ", "least_direct_gap_eV": 5.8, "least_direct_gap_at": "K", "band_gap_with_spin_orbit_eV": 5.73}, "ground_state": {"method": "r²SCAN", "program": "dft", "energy_above_hull_meV_per_atom": 0, "band_gap_eV": 4.92, "magnetic_order": "none"}, "notes_on_the_results": {"notes": ["Spin–orbit coupling doesn't change the gap in r²SCAN on this structure, and so is taken not to change HSE06's."]}, "run_times": {"this_property": ["HSE06 single point with band energies (42 atoms, 12 k-points, bands at 4 k-points): 50 s on 16 vCPUs (Intel Xeon).", "r²SCAN+SOC single point with band energies (42 atoms, 36 k-points, with a search for the band edges over many further k-points): 45 s on 16 vCPUs (Intel Xeon).", "Together these used 25 vCPU-minutes.", "Of these, the runs added for a study of the band edges with spin–orbit coupling (methods run: r²SCAN+SOC) used 12 vCPU-minutes.", "A calculation may also rest on runs that weren't added for it."]}}